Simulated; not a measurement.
{"reaction": "Ru(dmbd)(CO)2 + H2 → RuH2(dmbd)(CO)2", "what": "Oxidative addition in the gas: the metal inserts into the H–H bond of H2.", "abbreviations": {"dmbd": "2,3-dimethylbutadiene, C6H10"}, "about": "One reaction of two uncharged molecules in the gas. The first is a precursor for atomic layer or chemical vapour deposition, a fragment of one or the product of its earlier exchanges, and the other a co-reactant, etchant, by-product or radical that it may meet. Such reactions run where doses overlap, and are only analogues of those on a surface. The reaction was listed by rule, so the same pair may react faster in another way, and its molecules may never have been made. Each is taken as a monomer, though some, such as BH3 and many of Al's, dimerise. Formulas show which atoms are joined, and no multiple bonds.", "method": {"program": "PySCF 2.15.1, in Gaussian basis sets with density fitting. Elements beyond Kr have scalar-relativistic core potentials, and lighter ones no relativity.", "search": "The learned potential OrbMol-v2 searched each molecule's shapes, conformers and spins. It sought the path from random guesses with the bonds half made, and by drawing the free molecules together, and followed each saddle down on both sides. Isomers of one complex are taken to interconvert freely.", "structures": "The lowest few forms of each molecule and the lowest path's saddles were relaxed in ωB97X-D3(BJ), in def2-TZVP with def2-SVP on C and H. So were that path's intermediates, and the reactants' complex and the deepest one where the potential binds them by over 34 kJ/mol, in one whole spin. That functional also gave the harmonic vibrations (by finite differences), the dipoles, the Mayer bond orders and the Hirshfeld charges, whose free atoms are spherical, spin-restricted Hartree–Fock ones.", "energies": "Single points on those structures in def2-TZVPD, with no counterpoise correction. ωB97M-V is the main method, and each molecule has the spin that is lowest in it. Open shells are unrestricted, and so is a singlet saddle, pair's complex or molecule with a partly filled d shell, where ωB97X-D3(BJ) finds that lower. Those states were tested for stability only in that functional, from which the others start. The d⁰ molecules of Cr, Ru and Os were tested too, unless a doubt says otherwise, but are taken as open shells only where all four functionals prefer that by 8 kJ/mol or more, since exact exchange favours it. Other singlet molecules are restricted and untested. r²SCAN has no exact exchange, and usually puts barriers too low. Spin–orbit coupling is left out, but for the levels of free O, OH and halogen atoms, which are from separate first-order PBE0 runs in our DFT code.", "thermal_terms": "Ideal gases at 1 bar, of rigid rotors with unscaled harmonic vibrations, each in one conformer. The entropy of modes under about 100 cm⁻¹ is damped by Grimme's formula. All the methods share these terms.", "rates": "Transition-state theory from the free reactants over each saddle, with Eckart's tunnelling. That is in series with their meeting, as hard spheres 5 Å across, and with the products' parting, by detailed balance with such a meeting (or for a single product, with its falling apart at kT/h). They're forward rates, in the limit of high pressure, with any complex in a steady state. An error of 10 kJ/mol changes one eightfold at 300 °C. The shared entropies' error can be tenfold too, and isn't in the spread."}, "known_errors": ["Against measurements on small molecules, ωB97M-V missed three of our five marks. Its reaction enthalpies are off by 7 kJ/mol on average (8%) in 27 cases with no transition metal, which passed, and by 20 (24%) in 14 with one, which missed. Its 16 rates of abstraction are off threefold on average, which passed. Its 12 other rates are off twentyfold, and their changes between like cases by 106%, which missed. The worst are its only two of transition metals: Ti(NMe2)4 with NH3 is ten million times too slow, for no known reason, and Fe(CO)4 with H2, which changes spin, 20,000 times too fast. Its 20 activation energies are off by 7 kJ/mol (42%), which missed. In that order CCSD(T), which lacks that Ti case, is off by 6%, 16%, elevenfold, eightfold and 21%. Four more cases have no calculated rate. Nearly all the rates are of silanes and germanes, and none is of Mo, W, Ru, Rh or Ir, nor of an exchange between centres, a silylation, an addition to an oxo or a transfer of O.", "In 47 random cases with a rate, most of them small, a separate search from other random starts gave one over ten times higher in 1 (2%), by 300,000 times, and over ten times lower in 2.", "DFT refines only the potential's lowest saddle for a stage, unless that fails. "], "molecules": {"Ru(dmbd)(CO)2": {"spin": "singlet", "charges_e": ["Ru +0.30"], "dipole_D": 3.22, "symmetry_number": 1}, "H2": {"spin": "singlet", "reacting_bonds": ["H–H 0.76 Å, order 1.00"], "dipole_D": 0.0, "symmetry_number": 2}, "RuH2(dmbd)(CO)2": {"spin": "singlet", "reacting_bonds": ["Ru–H 1.63 Å, order 0.75", "Ru–H 1.65 Å, order 0.76"], "charges_e": ["Ru +0.27"], "dipole_D": 2.88, "symmetry_number": 1}}, "the_parted_bond_in_the_product": "H–H 3.20 Å, order 0.00", "reaction_enthalpy_at_298_K_kJ_mol": {"ωB97M-V": -57.9, "PW6B95-D3(BJ)": -37.7, "PBE0-D3(BJ)": -51.6, "r²SCAN-D4": -51.2, "range": "20.2 kJ/mol, 41% of their mean size", "signs": "agree"}, "of_which_zero_point_kJ_mol": 15.8, "reaction_entropy_at_298_K_J_mol_K": -123.8, "ωB97M-V_reaction_free_energy_at_1_bar_kJ_mol": {"100 °C": -11.8, "200 °C": 0.5, "300 °C": 13.0, "400 °C": 25.4}, "paths": [{"whole_spin": "singlet", "tries": 176, "path": "The lowest found. A lower one may exist.", "stages": [{"no_barrier": "On the potential the free reactants can fall together into an intermediate with both the old and the new bonds with no barrier. ωB97X-D3(BJ) single points at 23 places on that approach, from +5 to -89 kJ/mol over those molecules in their lowest spins, show none over 4 kJ/mol, though one between two of them wouldn't show, and that functional and basis tend to bind more than ωB97M-V does."}, {"saddle_between": "an intermediate with both the old and the new bonds and the product, by descents in DFT", "imaginary_mode_cm-1": "58i", "enthalpy_over_the_free_reactants_at_298_K_kJ_mol": {"ωB97M-V": -54.1, "PW6B95-D3(BJ)": -35.1, "PBE0-D3(BJ)": -50.3, "r²SCAN-D4": -51.8, "range": "19.0 kJ/mol, 40% of their mean size", "signs": "agree"}, "of_which_zero_point_kJ_mol": 14.1, "entropy_at_298_K_J_mol_K": -139.1, "parting": ["H–H 1.57 Å, order 0.12"], "forming": ["Ru–H 1.60 Å, order 0.75", "Ru–H 1.60 Å, order 0.74"], "charge_on_the_first_reactants_atoms_e": 0.12, "structure_Å": "Ru 0.00 0.00 0.00; C -1.68 0.44 1.32; H -2.61 0.26 0.77; H -1.68 0.03 2.33; C -0.94 1.65 1.10; C -0.33 2.42 2.24; H -0.21 1.77 3.12; H -1.00 3.25 2.54; H 0.65 2.85 1.99; C -0.81 2.04 -0.28; C -1.37 1.19 -1.27; H -2.35 0.73 -1.14; H -1.11 1.42 -2.31; C 0.00 3.25 -0.68; H -0.65 4.14 -0.63; H 0.35 3.16 -1.71; H 0.86 3.43 -0.02; C 0.80 -1.10 1.32; O 1.23 -1.77 2.14; C 1.73 0.64 -0.61; O 2.76 0.95 -1.00; H 0.28 -1.00 -1.22; H -0.97 -1.24 -0.31"}], "lowest_complexes_found": [{"what": "an intermediate with both the old and the new bonds", "enthalpy_over_the_free_reactants_at_298_K_kJ_mol": {"ωB97M-V": -77.8, "PW6B95-D3(BJ)": -62.8, "PBE0-D3(BJ)": -75.4, "r²SCAN-D4": -70.3, "range": "15.0 kJ/mol, 21% of their mean size", "signs": "agree"}, "entropy_at_298_K_J_mol_K": -126.7, "parting": ["H–H 0.88 Å, order 0.61"], "forming": ["Ru–H 1.75 Å, order 0.35", "Ru–H 1.76 Å, order 0.35"], "charge_on_the_first_reactants_atoms_e": -0.02}]}], "rates": {"°C": [100, 200, 300, 400], "log10_rate_constant_cm3_per_molecule_and_s": {"ωB97M-V": [-8.8, -8.8, -8.9, -9.1], "PW6B95-D3(BJ)": [-9.1, -9.6, -10.1, -10.4], "PBE0-D3(BJ)": [-8.8, -8.8, -9.0, -9.3], "r²SCAN-D4": [-8.8, -8.8, -8.9, -9.3], "range": [0.3, 0.8, 1.2, 1.3]}, "ωB97M-V_log10_chance_per_collision": [0.0, 0.0, -0.1, -0.4], "ωB97M-V_limited_at_300_°C_by": "the reactants' meeting, so this is only a ceiling, and the need to line up can make the real rate far lower", "ωB97M-V_tunnelling_factor_at_the_highest_saddle": [1.0, 1.0, 1.0, 1.0]}, "doubts": ["A single product has to lose its energy in collisions, so at a reactor's low pressure the rate can be far lower, or the product may fall apart in another way.", "Some of these results are doubtful; see the notes after them."], "notes_on_the_results": {"doubts": ["In ωB97X-D3(BJ) RuH2(dmbd)(CO)2 has a singlet form at least 43 kJ/mol lower, in which a new C–H bond has formed, so it may not last.", "DFT didn't confirm the potential's lowest saddle for a stage of the singlet path, so the one given is from its next, which was up to 39 kJ/mol higher.", "Its highest saddle lies below the free reactants in electronic energy, where transition-state theory overstates the rate.", "The product's values are for its lowest isomer, whose new ligands are 154° apart. The path may end in a higher isomer that has them side by side, and no way between the two was sought."]}, "run_times": ["search over shapes, conformers and spins, with the learned potential OrbMol-v2, 3 runs (2 to 23 atoms): 12 to 178 s each on 4 vCPUs (AMD EPYC, Intel Xeon).", "ωB97X-D3(BJ) relaxations and vibrations, and single points in four functionals, in PySCF, 2 runs (21 to 23 atoms): 2,797 to 5,010 s each on 8 vCPUs (AMD EPYC).", "ωB97X-D3(BJ) relaxations and vibrations, and single points in four functionals, in PySCF (2 atoms): 8 s on 4 vCPUs (AMD EPYC).", "search for a reaction's path, with the learned potential OrbMol-v2, 2 runs (23 atoms): 987 to 1,202 s each on 16 vCPUs (AMD EPYC).", "ωB97X-D3(BJ) single points along a path, in PySCF (23 atoms): 712 s on 8 vCPUs (AMD EPYC).", "ωB97X-D3(BJ) saddle search and vibrations, and single points in four functionals, in PySCF (23 atoms): 16,757 s on 8 vCPUs (Intel Xeon).", "ωB97X-D3(BJ) descents from a saddle, in PySCF (23 atoms): 5,089 s on 8 vCPUs (Intel Xeon).", "ωB97X-D3(BJ) relaxation of a complex, its vibrations, and single points in four functionals, in PySCF (23 atoms): 3,712 s on 8 vCPUs (AMD EPYC)."]}